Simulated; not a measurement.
{"material": "Pnnm RuAs₂(010) on R3c BiAlO₃(11-20)", "family": "junctions of semiconductors and insulators", "design": {"substrate": "BiAlO3", "film": "RuAs2", "fit": 1}, "method": "One abrupt interface between two stoichiometric slabs in vacuum, at 0 K, with the film strained to the substrate. Indices are on the axes of each space group's standard setting. Each crystal was relaxed beforehand in r²SCAN+rVV10 in VASP. The learned potential PET-MAD ranked its faces and endings, and with D3 chose the arrangement, and but for magnetic metals and some other magnets set the film's thinning and inner displacements and each slab's far face, which DFT holds as they are. r²SCAN+rVV10 in our DFT code (PAW, 480 eV, dipole correction) relaxed up to 6 Å on each side of the interface, and the same atoms of each slab alone, for up to three pairs of endings. The values are those of the pair with the highest work of separation less the cost of its two cuts, which is the potential's. Band edges are those of the unstrained bulk crystals in HSE06, plus any spin–orbit shift, lined up by the atoms' potentials in each slab's middle, and followed to the interface along any field there. The spin–orbit shifts of BiAlO₃ are HSE06's own, on that build. They're how far the whole zone's edges move, against the mean potential, when the coupling is turned on. The spin–orbit shifts of RuAs₂ are from r²SCAN in VASP.", "check_against_measurements": {"summary": "The valence offsets were compared with published measurements on 103 pairs, whatever face was measured, and the conduction offsets on 40, many of them derived from measured gaps. They were 0.91 and 0.93 eV off (root mean square). Half of the valence offsets were within 0.38 eV, but 19 missed by over 1 eV, and the worst by 3.9 eV. Sorted afterwards, those with a face that is said to be made neutral by a partly filled plane, or with a warning of a field, did no better than predicting no change, and those with a gap of over 6 eV were about 1.2 eV off. The work and the dipole are unchecked. About a fifth of the library was added after this comparison: most of its magnets, ordered alloys and semimetals, every crystal of over 24 atoms, and those with Pr, Nd or a noble gas.", "properties": {"valence offset": {"bar": "missed, with a mean error in a change of 0.92 eV, against a bar of 0.35 and 1.76 for predicting no change", "least_change_taken_as_resolved": "0.95 eV"}, "conduction offset": {"bar": "missed, with a mean error in a change of 0.70 eV, against a bar of 0.35 and 1.42 for predicting no change", "least_change_taken_as_resolved": "0.95 eV"}}}, "known_limit": "Our DFT code often warns that a k-mesh, which is shifted off Γ, lacks the crystal's symmetry. For 107 bulk crystals with that warning, the HSE06 gaps were within 0.1 eV of VASP's. Its effect on the slabs is untested.", "warnings": ["Nothing tests how far the two crystals would react in time, or whether this interface could be grown. Other faces, endings or oxygen contents can give very different values."], "caution": "Some of these results are doubtful; see the notes after them.", "substrate": {"formula": "BiAlO3", "space_group": "R3c", "lattice_lengths_A": [5.351, 5.351, 13.242], "face": "(11-20)", "cells_in_the_ending": 1, "outer_planes_before_relaxing": "O₂, Bi₂Al₂O at 1.4 Å, O at 1.6 Å, O₄ at 2.7 Å (the cut goes through a plane of O₄, and leaves it partly filled, with O₂)", "on_the_relaxed_bare_face": "each element's outermost atom lies at a depth of 0.0 Å for O, 0.9 Å for Bi and 1.4 Å for Al", "hse06_gap_eV": 3.56, "r2scan_rvv10_gap_without_spin_orbit_coupling_eV": 3.33, "spin_orbit_coupling_included": true, "bare_ionisation_energy_eV": null, "bare_electron_affinity_eV": null}, "film": {"formula": "RuAs2", "space_group": "Pnnm", "lattice_lengths_A": [5.427, 6.193, 2.992], "face": "(010)", "cells_in_the_ending": 1, "outer_planes_before_relaxing": "As, Ru at 0.8 Å, As at 1.7 Å", "on_the_relaxed_bare_face": "each element's outermost atom lies at a depth of 0.0 Å for As and 1.0 Å for Ru", "note": "The lattice lengths are the unstrained crystal's, and the bare levels the strained film's.", "hse06_gap_eV": 0.94, "r2scan_rvv10_gap_without_spin_orbit_coupling_eV": 0.62, "spin_orbit_coupling_included": true, "bare_ionisation_energy_eV": 5.84, "bare_electron_affinity_eV": 4.9}, "fit": "5 cells of RuAs₂(010) on 2 of BiAlO₃(11-20), with [100] along [1-10-1], in 81.8 Å² and 260 atoms; the film is strained by +1.6% and −0.8% in the plane and +0.2% along its normal", "values": {"valence_offset_eV": 1.53, "conduction_offset_eV": -1.08, "work_of_separation_J_per_m2": null, "shortest_distance_across_A": 2.21, "interface_dipole_eV": null, "alignment": "straddling (type I), with the lower conduction edge in RuAs₂ and the higher valence edge in RuAs₂"}, "standard_errors": {"work_of_separation_J_per_m2": null, "valence_offset_eV": 0.02, "conduction_offset_eV": 0.02, "interface_dipole_eV": null, "shortest_distance_across_A": 0.02}, "definitions": {"valence_offset_eV": "The film's valence edge less the substrate's.", "conduction_offset_eV": "The film's conduction edge less the substrate's.", "work_of_separation_J_per_m2": "The energy to part the interface into two relaxed slabs, with the film still strained.", "shortest_distance_across_A": "The shortest distance between an atom of the substrate and one of the film.", "interface_dipole_eV": "How far joining raises the film's levels against the substrate's, from where a common vacuum level puts them.", "standard_errors": "Rough allowances for tied endings, a field in a slab, charge in r²SCAN's bands or a semimetal's gap on the k-mesh. They aren't statistical, and leave out the method's own error."}, "search": ["BiAlO₃ ends, before relaxing and in one cell of its face, in O₂, Bi₂Al₂O at 1.4 Å, O at 1.6 Å, O₄ at 2.7 Å (the cut goes through a plane of O₄, and leaves it partly filled, with O₂)", "RuAs₂ ends, before relaxing and in one cell of its face, in As, Ru at 0.8 Å, As at 1.7 Å"], "other_endings": null, "bonding": "shortest distance across 2.21 Å (Ru–O, the film's atom first); contacts within 1.17 times their covalent radii and 0.7 Å of both atoms' shortest: Ru–O 4.9 per nm² at 2.21–2.35 Å, As–Bi 3.7 per nm² at 2.93–3.01 Å", "structure": {"cell_A": [[5.388, 0.0, 0.0], [0.146, 15.187, 0.0], [0.0, 0.0, 57.6]], "symbols": "O O O Bi Bi Al Al O O O O O O Bi Bi Al Al O O O O O O Bi Bi Al Al O O O O O O Bi Bi Al Al O O O O O O Bi Bi Al Al O O O O O O Bi Bi Al Al O O O O O O Bi Bi Al Al O O O O O O Bi Bi Al Al O O O O O O Bi Bi Al Al O O O O O O Bi Bi Al Al O O O O O O Bi Bi Al Al O O O O O O Bi Bi Al Al O O O O O O Bi Bi Al Al O O O O O O Bi Bi Al Al O O O As Ru As As Ru As As Ru As As Ru As As Ru As As Ru As As Ru As As Ru As As Ru As As Ru As As Ru As As Ru As As Ru As As Ru As As Ru As As Ru As As Ru As As Ru As As Ru As As Ru As As Ru As As Ru As As Ru As As Ru As As Ru As As Ru As As Ru As As Ru As As Ru As As Ru As As Ru As As Ru As As Ru As As Ru As As Ru As As Ru As As Ru As As Ru As As Ru As As Ru As", "substrate_atoms": 140, "positions_from_the_learned_potential_A": [[4.18, 2.32, 7.26], [4.41, 5.78, 7.42], [3.05, 0.22, 8.32], [5.23, 0.1, 8.33], [5.24, 3.9, 8.15], [3.13, 5.96, 8.76], [3.12, 2.04, 8.72], [3.18, 4.07, 8.86], [4.57, 1.87, 9.8], [1.67, 6.19, 9.78], [4.43, 6.3, 9.98], [1.84, 2.04, 9.97], [0.49, 4.06, 10.99], [2.72, 3.9, 11.28], [2.72, 0.14, 11.29], [0.31, 2.13, 11.19], [0.37, 5.93, 11.2], [0.5, 0.27, 11.53], [1.93, 5.84, 12.41], [4.39, 2.37, 12.52], [1.7, 2.36, 12.6], [4.62, 5.86, 12.71], [3.15, 0.26, 13.69], [0.06, 0.04, 13.9], [0.1, 3.84, 13.9], [3.06, 5.91, 13.9], [3.02, 2.12, 13.9], [3.19, 4.06, 14.12], [4.58, 2.07, 15.09], [1.71, 6.17, 15.18], [4.41, 6.17, 15.3], [1.89, 2.07, 15.39], [0.5, 4.06, 16.36], [2.79, 3.84, 16.58], [2.76, 0.04, 16.58], [0.33, 2.12, 16.58], [0.37, 5.91, 16.58], [0.46, 0.26, 16.79], [1.92, 5.86, 17.77], [4.37, 2.37, 17.85], [1.68, 2.37, 17.98], [4.62, 5.86, 18.06], [3.15, 0.26, 19.04], [0.06, 0.04, 19.25], [0.1, 3.84, 19.25], [3.06, 5.91, 19.25], [3.02, 2.12, 19.25], [3.19, 4.06, 19.47], [4.62, 2.02, 20.4], [1.75, 6.11, 20.57], [4.44, 6.17, 20.6], [1.92, 2.05, 20.78], [0.46, 4.04, 21.66], [2.71, 3.97, 21.89], [2.75, 0.17, 21.91], [0.3, 2.11, 21.93], [0.33, 5.95, 21.91], [0.52, 0.23, 22.11], [1.75, 5.83, 23.17], [4.26, 2.28, 23.07], [1.5, 2.39, 23.39], [4.5, 5.82, 23.25], [2.95, 0.3, 24.27], [5.32, 0.33, 24.83], [5.32, 4.0, 24.66], [3.08, 5.9, 24.38], [3.0, 2.18, 24.37], [3.05, 4.06, 24.58], [4.27, 2.15, 25.74], [4.3, 5.94, 25.8], [4.25, 9.92, 7.26], [4.49, 13.38, 7.42], [3.12, 7.82, 8.32], [5.31, 7.69, 8.33], [5.31, 11.5, 8.15], [3.2, 13.56, 8.76], [3.19, 9.63, 8.72], [3.25, 11.66, 8.86], [4.64, 9.46, 9.8], [1.74, 13.78, 9.78], [4.51, 13.9, 9.98], [1.91, 9.63, 9.97], [0.56, 11.65, 10.99], [2.8, 11.49, 11.28], [2.79, 7.73, 11.29], [0.38, 9.72, 11.19], [0.44, 13.52, 11.2], [0.57, 7.86, 11.53], [2.0, 13.43, 12.41], [4.46, 9.96, 12.52], [1.77, 9.95, 12.6], [4.69, 13.46, 12.71], [3.23, 7.85, 13.69], [0.14, 7.64, 13.9], [0.17, 11.43, 13.9], [3.13, 13.51, 13.9], [3.1, 9.71, 13.9], [3.26, 11.65, 14.12], [4.65, 9.66, 15.09], [1.78, 13.76, 15.18], [4.48, 13.76, 15.3], [1.96, 9.66, 15.39], [0.57, 11.65, 16.36], [2.87, 11.43, 16.58], [2.83, 7.64, 16.58], [0.4, 9.71, 16.58], [0.44, 13.51, 16.58], [0.53, 7.85, 16.79], [2.0, 13.46, 17.77], [4.44, 9.96, 17.85], [1.75, 9.96, 17.98], [4.69, 13.46, 18.06], [3.23, 7.85, 19.04], [0.14, 7.64, 19.25], [0.17, 11.43, 19.25], [3.13, 13.51, 19.25], [3.1, 9.71, 19.25], [3.26, 11.65, 19.47], [4.65, 9.68, 20.47], [1.89, 13.64, 20.65], [4.55, 13.73, 20.63], [1.97, 9.7, 20.76], [0.58, 11.65, 21.79], [2.84, 11.57, 21.86], [2.78, 7.72, 21.91], [0.41, 9.72, 21.94], [0.44, 13.54, 21.96], [0.56, 7.89, 22.09], [1.9, 13.26, 23.36], [4.58, 9.96, 23.33], [1.83, 10.06, 23.43], [4.66, 13.37, 23.39], [3.05, 7.81, 24.29], [5.38, 7.68, 24.82], [0.31, 11.62, 24.49], [3.26, 13.5, 24.56], [3.23, 9.76, 24.56], [3.45, 11.64, 25.06], [4.33, 9.22, 25.95], [4.34, 14.07, 25.96], [4.5, 14.7, 50.34], [0.82, 13.17, 49.41], [2.64, 14.68, 48.69], [5.35, 13.16, 47.23], [3.59, 14.69, 46.41], [1.83, 13.18, 45.58], [4.53, 14.69, 44.15], [0.9, 13.17, 43.32], [2.68, 14.69, 42.49], [5.36, 13.17, 41.05], [3.61, 14.69, 40.22], [1.82, 13.17, 39.39], [4.53, 14.69, 37.95], [0.9, 13.17, 37.12], [2.68, 14.69, 36.29], [5.36, 13.17, 34.85], [3.61, 14.69, 34.02], [1.82, 13.17, 33.19], [4.53, 14.7, 31.76], [0.89, 13.16, 30.95], [2.68, 14.68, 30.11], [5.32, 13.13, 28.71], [3.57, 14.6, 27.89], [1.72, 13.15, 27.07], [4.47, 11.66, 50.34], [0.79, 10.13, 49.41], [2.61, 11.65, 48.69], [5.32, 10.13, 47.23], [3.56, 11.65, 46.41], [1.8, 10.14, 45.58], [4.5, 11.65, 44.15], [0.87, 10.14, 43.32], [2.65, 11.65, 42.49], [5.33, 10.13, 41.05], [3.58, 11.65, 40.22], [1.79, 10.13, 39.39], [4.5, 11.65, 37.95], [0.87, 10.14, 37.12], [2.65, 11.65, 36.29], [5.33, 10.13, 34.85], [3.58, 11.65, 34.02], [1.79, 10.13, 33.19], [4.51, 11.66, 31.77], [0.86, 10.13, 30.95], [2.65, 11.65, 30.11], [5.29, 10.16, 28.71], [3.47, 11.65, 27.91], [1.7, 10.17, 27.08], [4.44, 8.62, 50.34], [0.76, 7.1, 49.41], [2.59, 8.61, 48.69], [5.29, 7.09, 47.23], [3.54, 8.61, 46.41], [1.77, 7.1, 45.58], [4.47, 8.62, 44.15], [0.84, 7.1, 43.32], [2.62, 8.61, 42.49], [5.3, 7.1, 41.05], [3.55, 8.62, 40.22], [1.76, 7.09, 39.39], [4.47, 8.62, 37.95], [0.84, 7.1, 37.12], [2.62, 8.61, 36.29], [5.3, 7.1, 34.85], [3.55, 8.62, 34.02], [1.76, 7.09, 33.19], [4.47, 8.62, 31.76], [0.83, 7.09, 30.94], [2.62, 8.61, 30.11], [5.27, 7.13, 28.69], [3.51, 8.7, 27.88], [1.74, 7.18, 27.11], [4.41, 5.59, 50.34], [0.73, 4.06, 49.41], [2.56, 5.57, 48.69], [5.26, 4.05, 47.23], [3.51, 5.58, 46.41], [1.74, 4.06, 45.58], [4.44, 5.58, 44.15], [0.81, 4.06, 43.32], [2.59, 5.58, 42.49], [5.28, 4.06, 41.05], [3.52, 5.58, 40.22], [1.73, 4.06, 39.39], [4.44, 5.58, 37.95], [0.81, 4.06, 37.12], [2.59, 5.58, 36.29], [5.28, 4.06, 34.85], [3.52, 5.58, 34.02], [1.73, 4.06, 33.19], [4.44, 5.58, 31.74], [0.8, 4.05, 30.91], [2.59, 5.57, 30.06], [5.24, 4.05, 28.63], [3.5, 5.65, 27.82], [1.73, 4.06, 27.06], [4.39, 2.55, 50.34], [0.71, 1.02, 49.41], [2.53, 2.53, 48.69], [5.23, 1.01, 47.23], [3.48, 2.54, 46.41], [1.71, 1.03, 45.58], [4.41, 2.54, 44.15], [0.78, 1.02, 43.32], [2.56, 2.54, 42.49], [5.25, 1.02, 41.05], [3.49, 2.54, 40.22], [1.7, 1.02, 39.39], [4.41, 2.54, 37.95], [0.78, 1.02, 37.12], [2.56, 2.54, 36.29], [5.25, 1.02, 34.85], [3.49, 2.54, 34.02], [1.7, 1.02, 33.19], [4.41, 2.55, 31.74], [0.77, 1.02, 30.94], [2.56, 2.53, 30.05], [5.2, 0.97, 28.68], [3.46, 2.46, 27.81], [1.67, 0.93, 27.1]], "relaxed_positions_A": [[4.18, 2.32, 7.26], [4.41, 5.78, 7.42], [3.05, 0.22, 8.32], [5.23, 0.1, 8.33], [5.24, 3.9, 8.15], [3.13, 5.96, 8.76], [3.12, 2.04, 8.72], [3.18, 4.07, 8.86], [4.57, 1.87, 9.8], [1.67, 6.19, 9.78], [4.43, 6.3, 9.98], [1.84, 2.04, 9.97], [0.49, 4.06, 10.99], [2.72, 3.9, 11.28], [2.72, 0.14, 11.29], [0.31, 2.13, 11.19], [0.37, 5.93, 11.2], [0.5, 0.27, 11.53], [1.93, 5.84, 12.41], [4.39, 2.37, 12.52], [1.7, 2.36, 12.6], [4.62, 5.86, 12.71], [3.15, 0.26, 13.69], [0.06, 0.04, 13.9], [0.1, 3.84, 13.9], [3.06, 5.91, 13.9], [3.02, 2.12, 13.9], [3.19, 4.06, 14.12], [4.58, 2.07, 15.09], [1.71, 6.17, 15.18], [4.41, 6.17, 15.3], [1.89, 2.07, 15.39], [0.5, 4.06, 16.36], [2.79, 3.84, 16.58], [2.76, 0.04, 16.58], [0.33, 2.12, 16.58], [0.37, 5.91, 16.58], [0.46, 0.26, 16.79], [1.92, 5.86, 17.77], [4.37, 2.37, 17.85], [1.68, 2.37, 17.98], [4.62, 5.86, 18.06], [3.15, 0.26, 19.04], [0.06, 0.04, 19.25], [0.1, 3.84, 19.25], [3.06, 5.91, 19.25], [3.02, 2.12, 19.25], [3.19, 4.06, 19.47], [4.63, 2.01, 20.38], [1.76, 6.12, 20.58], [4.45, 6.18, 20.58], [1.93, 2.05, 20.79], [0.44, 4.04, 21.65], [2.7, 3.97, 21.92], [2.74, 0.18, 21.92], [0.27, 2.11, 21.94], [0.31, 5.95, 21.92], [0.51, 0.23, 22.12], [1.7, 5.82, 23.21], [4.2, 2.26, 23.02], [1.46, 2.37, 23.42], [4.44, 5.83, 23.22], [2.94, 0.28, 24.27], [5.32, 0.32, 24.87], [5.31, 4.02, 24.69], [3.07, 5.91, 24.38], [2.99, 2.17, 24.37], [3.04, 4.05, 24.57], [4.28, 2.14, 25.72], [4.29, 5.95, 25.8], [4.25, 9.92, 7.26], [4.49, 13.38, 7.42], [3.12, 7.82, 8.32], [5.31, 7.69, 8.33], [5.31, 11.5, 8.15], [3.2, 13.56, 8.76], [3.19, 9.63, 8.72], [3.25, 11.66, 8.86], [4.64, 9.46, 9.8], [1.74, 13.78, 9.78], [4.51, 13.9, 9.98], [1.91, 9.63, 9.97], [0.56, 11.65, 10.99], [2.8, 11.49, 11.28], [2.79, 7.73, 11.29], [0.38, 9.72, 11.19], [0.44, 13.52, 11.2], [0.57, 7.86, 11.53], [2.0, 13.43, 12.41], [4.46, 9.96, 12.52], [1.77, 9.95, 12.6], [4.69, 13.46, 12.71], [3.23, 7.85, 13.69], [0.14, 7.64, 13.9], [0.17, 11.43, 13.9], [3.13, 13.51, 13.9], [3.1, 9.71, 13.9], [3.26, 11.65, 14.12], [4.65, 9.66, 15.09], [1.78, 13.76, 15.18], [4.48, 13.76, 15.3], [1.96, 9.66, 15.39], [0.57, 11.65, 16.36], [2.87, 11.43, 16.58], [2.83, 7.64, 16.58], [0.4, 9.71, 16.58], [0.44, 13.51, 16.58], [0.53, 7.85, 16.79], [2.0, 13.46, 17.77], [4.44, 9.96, 17.85], [1.75, 9.96, 17.98], [4.69, 13.46, 18.06], [3.23, 7.85, 19.04], [0.14, 7.64, 19.25], [0.17, 11.43, 19.25], [3.13, 13.51, 19.25], [3.1, 9.71, 19.25], [3.26, 11.65, 19.47], [4.66, 9.67, 20.45], [1.88, 13.66, 20.64], [4.55, 13.74, 20.62], [1.98, 9.69, 20.77], [0.58, 11.65, 21.74], [2.83, 11.57, 21.87], [2.77, 7.72, 21.92], [0.41, 9.73, 21.95], [0.43, 13.54, 21.96], [0.56, 7.89, 22.1], [1.89, 13.26, 23.34], [4.56, 9.99, 23.32], [1.81, 10.07, 23.41], [4.64, 13.33, 23.39], [3.03, 7.82, 24.28], [5.36, 7.7, 24.85], [0.25, 11.62, 24.52], [3.23, 13.51, 24.57], [3.2, 9.76, 24.56], [3.42, 11.64, 25.05], [4.31, 9.23, 25.95], [4.33, 14.06, 25.97], [4.5, 14.69, 50.4], [0.82, 13.17, 49.47], [2.64, 14.68, 48.75], [5.35, 13.16, 47.29], [3.59, 14.68, 46.47], [1.83, 13.17, 45.64], [4.53, 14.69, 44.21], [0.9, 13.17, 43.38], [2.68, 14.68, 42.55], [5.36, 13.17, 41.11], [3.61, 14.69, 40.28], [1.82, 13.16, 39.45], [4.53, 14.69, 38.0], [0.9, 13.17, 37.17], [2.68, 14.68, 36.34], [5.36, 13.17, 34.9], [3.61, 14.69, 34.07], [1.82, 13.16, 33.24], [4.54, 14.69, 31.81], [0.9, 13.16, 30.98], [2.69, 14.68, 30.16], [5.33, 13.13, 28.73], [3.56, 14.61, 27.97], [1.75, 13.17, 27.09], [4.47, 11.66, 50.4], [0.79, 10.13, 49.47], [2.61, 11.64, 48.75], [5.32, 10.12, 47.29], [3.57, 11.65, 46.47], [1.8, 10.14, 45.64], [4.5, 11.65, 44.21], [0.87, 10.13, 43.38], [2.65, 11.65, 42.55], [5.33, 10.13, 41.11], [3.58, 11.65, 40.28], [1.79, 10.13, 39.45], [4.5, 11.65, 38.0], [0.87, 10.13, 37.17], [2.65, 11.65, 36.34], [5.33, 10.13, 34.9], [3.58, 11.65, 34.07], [1.79, 10.13, 33.24], [4.51, 11.65, 31.81], [0.87, 10.13, 30.98], [2.66, 11.64, 30.16], [5.3, 10.15, 28.73], [3.47, 11.64, 27.96], [1.72, 10.14, 27.08], [4.44, 8.62, 50.4], [0.76, 7.09, 49.47], [2.59, 8.6, 48.75], [5.29, 7.09, 47.29], [3.54, 8.61, 46.47], [1.77, 7.1, 45.64], [4.47, 8.61, 44.21], [0.84, 7.1, 43.38], [2.62, 8.61, 42.55], [5.31, 7.09, 41.11], [3.55, 8.61, 40.28], [1.76, 7.09, 39.45], [4.47, 8.61, 38.0], [0.84, 7.1, 37.17], [2.62, 8.61, 36.34], [5.31, 7.09, 34.9], [3.55, 8.61, 34.07], [1.76, 7.09, 33.24], [4.48, 8.62, 31.81], [0.84, 7.08, 30.98], [2.63, 8.59, 30.15], [5.27, 7.11, 28.74], [3.51, 8.67, 27.96], [1.73, 7.15, 27.14], [4.42, 5.58, 50.4], [0.73, 4.06, 49.47], [2.56, 5.57, 48.75], [5.26, 4.05, 47.29], [3.51, 5.57, 46.47], [1.74, 4.06, 45.64], [4.44, 5.58, 44.21], [0.81, 4.06, 43.38], [2.59, 5.57, 42.55], [5.28, 4.06, 41.11], [3.52, 5.58, 40.28], [1.73, 4.05, 39.45], [4.44, 5.58, 38.0], [0.81, 4.06, 37.17], [2.59, 5.57, 36.34], [5.28, 4.06, 34.9], [3.52, 5.58, 34.07], [1.73, 4.05, 33.24], [4.44, 5.58, 31.8], [0.8, 4.05, 30.97], [2.6, 5.56, 30.12], [5.24, 4.04, 28.72], [3.48, 5.61, 27.9], [1.69, 4.06, 27.12], [4.39, 2.55, 50.4], [0.71, 1.02, 49.47], [2.53, 2.53, 48.75], [5.23, 1.01, 47.29], [3.48, 2.54, 46.47], [1.71, 1.02, 45.64], [4.41, 2.54, 44.21], [0.78, 1.02, 43.38], [2.56, 2.54, 42.55], [5.25, 1.02, 41.11], [3.49, 2.54, 40.28], [1.71, 1.02, 39.45], [4.41, 2.54, 38.0], [0.78, 1.02, 37.17], [2.56, 2.54, 36.34], [5.25, 1.02, 34.9], [3.49, 2.54, 34.07], [1.71, 1.02, 33.24], [4.41, 2.54, 31.79], [0.78, 1.02, 30.98], [2.57, 2.53, 30.12], [5.21, 0.97, 28.74], [3.45, 2.48, 27.89], [1.67, 0.96, 27.14]], "largest_force_eV_per_A": 0.032}, "notes_on_the_results": {"warnings": ["BiAlO₃'s bare levels, and so the dipole, are those of its partly filled plane, and may be far from a real surface's. So may the line-up, where the crystals hardly bond.", "The comparison with measurements had no search of the whole zone, and took every spin–orbit shift from r²SCAN, so it doesn't test how the edges of BiAlO₃ and RuAs₂ are found here.", "Another pair of endings ties with the first, in this ranking or in the potential's alone, so its values could have come first."], "why_null": "Values of bare_ionisation_energy_eV, bare_electron_affinity_eV, work_of_separation_J_per_m2, interface_dipole_eV and other_endings that aren't known to be sound are left out."}, "run_times": ["structure search with the learned potential PET-MAD and D3 (260 atoms): 1,358 s on 16 vCPUs (AMD EPYC).", "r²SCAN+rVV10 potentials and edges of a bulk crystal in our DFT code, 2 runs (6 to 10 atoms): 5 to 9 s each on 16 vCPUs (AMD EPYC).", "HSE06 band edges of a bulk crystal in our DFT code, 2 runs (6 to 10 atoms): 8 to 10 s each on 16 vCPUs (AMD EPYC).", "r²SCAN+rVV10 relaxation of a slab in our DFT code, 8 runs (120 to 260 atoms): 126 to 3,693 s each on 16 vCPUs (AMD EPYC, Intel Xeon).", "r²SCAN+rVV10 single point of a slab in our DFT code, 7 runs (120 to 260 atoms): 63 to 763 s each on 16 vCPUs (AMD EPYC, Intel Xeon).", "HSE06 band edges of BiAlO₃, at listed points and over the zone, in our DFT code (10 atoms): 27 s on 16 vCPUs (AMD EPYC).", "HSE06 band edges of BiAlO₃ over the zone, without and with spin–orbit coupling, each started from r²SCAN, in our DFT code (10 atoms): 549 s on 16 vCPUs (Intel Xeon).", "HSE06 band edges of RuAs₂, at listed points and over the zone, in our DFT code (6 atoms): 20 s on 16 vCPUs (Intel Xeon)."]}